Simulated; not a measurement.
{"property": "local vibrational modes of a defect", "host": "polar orthorhombic HfO₂", "formula": "HfO2", "defect": "Ti on a site of Hf paired with an interstitial H", "symbol": "Ti_Hf–H_i", "charge": "+2", "space_group_of_the_host": "Pca2_1", "series": ["Local modes of an interstitial H paired with another defect, in polar orthorhombic HfO₂", "Local modes of Ti_Hf–H_i in polar orthorhombic HfO₂, by charge", "Local modes of Ti_Hf–H_i(+2) across hosts"], "method": "Every value is calculated by DFT, and not measured, in the plane-wave PAW program VASP 6.6.1, and is in the meta-GGA r²SCAN unless it's under another method's name. The cell has 96 sites, on the lattice of r²SCAN in our DFT code, with one mean-value k-point, a cutoff of 500 eV and the PAW files H_GW, Hf_sv_GW, O_GW_new and Ti_sv_GW. Its charge has a uniform background, and its forces no correction for that. Each run began with a rough one in PBEsol, from neutral atoms, whose mismatch in charge can set off a BRMIX warning there. The form and spin that it starts from were the lowest at this charge in HSE06, in a search of many sites, shapes and spins in our DFT code, on an earlier build, in which this charge is stable for some Fermi levels. That leaves out states whose carrier spreads into the host's bands. Such a search misses a lower form in about 4% of cases. r²SCAN relaxed that start, and moved the light atom (H#1) by ±0.02 Å along three axes. The other force constants began as the perfect supercell's in r²SCAN, with guessed springs for new bonds. Those that a local mode needs were then calculated, by further moves along it, until at least 95% of it lay along calculated moves. That analysis is by our own code. To compare methods, the screened hybrid HSE06 and the GGAs PBEsol and RPBE were each set to relax the defect in that cell, and to move it there along the highest of those modes, up to three (only the highest of a degenerate set), allowing for a small change in their shape. All keep that one lattice. Each method's own would change its values. A stretch's anharmonic levels solve Schrödinger's equation on r²SCAN's curve along that mode alone. That leaves out its coupling to bends, rotation and the neighbours' own motion, which matters most for H between two atoms or in a strong hydrogen bond. There is no dispersion term, spin–orbit coupling, temperature or zero-point expansion of the lattice.", "lab_check": "For modes of H, r²SCAN passed a check against 43 measured lines, mostly stretches, in Si, Ge, III–V and II–VI compounds and oxides. Taking the anharmonic fundamental where one is given, it was 3.3% off on average and 12% at worst, and its changes between defects in one host were 15% off, with the right sign in all 61 that were over 3%. Ten of those stretches have only a harmonic value, which was 5% too high on average. With the same anharmonic shifts, HSE06 was about 4% off (mostly too high), PBEsol 6% (mostly too low) and RPBE 3%. Over both H and heavier atoms, 45 isotope shifts were 4.6% off. Most of the measured lines were read in abstracts, reviews and tables, and no mode in a gap of the host's bands was among them.", "known_error": "In 95 defects in oxides, nitrides and other crystals with wide gaps, a cell of about twice this size changed local modes by 0.5% on average and 2.6% at most, but for one that relaxed otherwise. A 2×2×2 k-mesh changed those of about 120 defects by 0.2% on average and 3% at most. Harder PAW files at 950 eV changed 115 defects' modes by 0.5% on average and 7% at most. Moving every atom changed three defects' by at most 0.2%. A mode near a band's edge can count as local in one cell and not in another, and one can be missed if it's weakly localised, above all in a gap, or if it lies mostly on a displaced neighbour. Under 1,000 cm⁻¹ HSE06's values, which come from its forces, are now and then rough. ", "definitions": "A local mode here lies outside the perfect crystal's phonon bands (over 1% above their top, or in a gap and 2.5% clear of them), and has at least 30% of its kinetic energy on the light atoms and their neighbours. The defect's other atoms may have modes of their own, which are given apart, and only where they were calculated and lie over 2% above the bands. The point group is that of the atoms within about 3 Å of the defect, to 0.05 Å. Modes that it makes degenerate are given as one, at their mean, since the cell's shape and its k-points can split them, and can lower the point group too. Wavenumbers are harmonic unless they're called anharmonic, and are for each element's commonest isotope. Whether a mode shows in infrared absorption or Raman scattering isn't calculated. A light atom's force constants and own wavenumbers are with every other atom held, along its three principal axes, and aren't lines of a spectrum. Its quartiles are those of the wavenumbers among which its kinetic energy along that axis is shared once all atoms move. Inside the host's bands these are rough, since they rest mostly on the perfect crystal's force constants, and are no sharp lines. A small v is a vacancy.", "notes": ["In the search this charge was not stable in r²SCAN, so it may not occur in equilibrium.", "PBEsol has no values, as by our test it relaxed to another structure, or put the unpaired electrons elsewhere.", "RPBE has no values, as by our test it relaxed to another structure, or put the unpaired electrons elsewhere."], "structure_in_r²SCAN": {"shape": "One Ti lies on a 7-fold site of Hf, with 7 O at 1.92 to 2.40 Å and 1 H at 2.33 Å. One H lies between the sites, with 1 O at 0.97 Å. Those two atoms are 2.33 Å apart.", "point_group": "C1", "atoms_Å": {"H#1": "0.000 0.000 0.000", "O#2": "-0.764 0.574 -0.188", "Ti#3": "-0.315 -0.602 -2.227", "Hf#4": "0.060 2.432 0.474", "O#5": "0.970 -1.301 -0.892", "O#6": "-1.924 0.599 -2.741", "O#7": "0.378 1.098 -2.804"}, "largest_force_left_eV/Å": 0.007}, "electrons_in_r²SCAN": {"net_spin_μB": 1, "moments_in_the_atoms'_spheres_μB": {"O#6": 0.4, "O#7": 0.41}, "least_gap_within_one_spin_at_the_k_point_eV": 0.65, "energies_of_other_net_spins_above_it_unrelaxed_eV": {"3 μB": 3.88}}, "top_of_the_host's_phonon_bands_in_r²SCAN": "786 cm⁻¹, from the force constants of a perfect cell of 144 sites. Those lack the long-range field of the longest longitudinal optical waves, which may lie higher, or in a gap. Without that field a gap among the optical bands can also close, and a mode in it then isn't listed.", "local_modes": [{"r²SCAN_wavenumber_cm⁻¹": 3546, "degeneracy": 1, "lies": "351% above the host's phonon bands", "motion": "It mainly stretches O#2–H#1.", "shares_of_its_kinetic_energy": {"H#1": 0.94, "O#2": 0.06}, "moves_for_a_longest_of_1": {"H#1": "0.78 -0.59 0.22", "O#2": "-0.05 0.04 -0.01"}, "changes_of_bonds_with_those_moves": {"H#1–O#2": 1.06, "H#1–Ti#3": 0.16, "H#1–Hf#4": 0.51}, "isotopes_in_r²SCAN": [{"change": "D in place of H at H#1", "wavenumber_cm⁻¹": 2579, "shift_cm⁻¹": -966.7, "ratio_of_H's_to_D's": 1.375}, {"change": "¹⁸O in place of ¹⁶O at O#2", "wavenumber_cm⁻¹": 3535, "shift_cm⁻¹": -11.2}], "anharmonic_in_r²SCAN": {"fundamental_cm⁻¹": 3344, "change_from_the_harmonic_%": -5.7, "first_overtone_cm⁻¹": 6475, "fundamental_with_D_cm⁻¹": 2473, "ratio_of_H's_to_D's": 1.352, "change_in_O#2–H#1_in_Å_and_energy_in_eV": ["-0.255 2.925", "-0.127 0.495", "0.000 0.000", "0.127 0.263", "0.255 0.790", "0.382 1.349", "0.510 1.846"], "notes": ["Of the terms that are left out, the neighbours' giving way to its mean pull would by itself lower it by roughly 2%."]}, "by_method_cm⁻¹": {"r²SCAN": 3546, "HSE06": 3626}, "methods'_range_as_%_of_their_mean": 2.2}, {"r²SCAN_wavenumber_cm⁻¹": 982, "degeneracy": 1, "lies": "25% above the host's phonon bands", "motion": "H#1 moves across its bond to O#2: a bend, or wag.", "shares_of_its_kinetic_energy": {"H#1": 0.92, "O#2": 0.05}, "moves_for_a_longest_of_1": {"H#1": "-0.50 -0.79 -0.34", "O#2": "0.03 0.05 0.01"}, "changes_of_bonds_with_those_moves": {"H#1–Ti#3": -0.61, "H#1–Hf#4": 0.86}, "isotopes_in_r²SCAN": [{"change": "D in place of H at H#1", "no_value": "It then mixes with other modes, or no longer counts as local."}, {"change": "¹⁸O in place of ¹⁶O at O#2", "wavenumber_cm⁻¹": 980, "shift_cm⁻¹": -2.5}], "by_method_cm⁻¹": {"r²SCAN": 982, "HSE06": 992}, "methods'_range_as_%_of_their_mean": 1.0}, {"r²SCAN_wavenumber_cm⁻¹": 798, "degeneracy": 1, "lies": "1% above the host's phonon bands, but so near them that the longest longitudinal optical waves, which the cell lacks, may reach it", "motion": "H#1 moves across its bond to O#2: a bend, or wag.", "shares_of_its_kinetic_energy": {"H#1": 0.75, "O#2": 0.04, "Ti#3": 0.02}, "moves_for_a_longest_of_1": {"H#1": "-0.35 -0.15 0.92", "O#2": "0.04 0.03 -0.03"}, "changes_of_bonds_with_those_moves": {"H#1–Ti#3": 0.82}, "isotopes_in_r²SCAN": [{"change": "D in place of H at H#1", "no_value": "It then mixes with other modes, or no longer counts as local."}], "by_method_cm⁻¹": {"r²SCAN": 798, "HSE06": 809}, "methods'_range_as_%_of_their_mean": 1.3}], "light_atoms_in_r²SCAN": [{"atom": "H#1", "neighbours_Å": {"O#2": 0.974, "Ti#3": 2.328, "Hf#4": 2.478}, "nearest_N_O_or_F_that_it_faces": "O#5, at 1.85 Å from it and 2.65 Å from O#2, with an angle of 137° at the H", "principal_axes": [{"axis": "-0.78 0.59 -0.22", "force_constant_eV/Å²": 44.0, "own_wavenumber_cm⁻¹": 3445, "quartiles_cm⁻¹": [3550, 3550, 3550]}, {"axis": "0.50 0.79 0.35", "force_constant_eV/Å²": 3.38, "own_wavenumber_cm⁻¹": 955, "quartiles_cm⁻¹": [980, 980, 980]}, {"axis": "-0.38 -0.16 0.91", "force_constant_eV/Å²": 2.13, "own_wavenumber_cm⁻¹": 757, "quartiles_cm⁻¹": [780, 800, 800]}], "harmonic_zero_point_energy_saved_by_D_meV": 91}], "bonds_by_method_Å": {"H#1–O#2": {"r²SCAN": 0.974, "HSE06": 0.969}, "H#1···O#5": {"r²SCAN": 1.852, "HSE06": 1.857}}, "host_crystal": {"primitive_cell_Å": ["0.0000 5.0301 0.0000", "0.0000 0.0000 5.0588", "5.2461 0.0000 0.0000"], "supercell_matrices": {"96 sites": [[0, 0, 2], [1, 2, 0], [-2, 0, 1]]}}, "run_times": ["r²SCAN relaxation, force constants and local modes, in VASP, in the small cell (97 atoms): 3,920 s on 32 vCPUs (Intel Xeon).", "HSE06 relaxation and displacements, in VASP, in the small cell (97 atoms): 18,389 s on 32 vCPUs (Intel Xeon).", "PBEsol relaxation and displacements, in VASP, in the small cell (97 atoms): 2,176 s on 32 vCPUs (Intel Xeon).", "RPBE relaxation and displacements, in VASP, in the small cell (97 atoms): 2,204 s on 32 vCPUs (AMD EPYC).", "r²SCAN single point at another spin, in VASP, in the small cell (97 atoms): 298 s on 32 vCPUs (Intel Xeon)."]}